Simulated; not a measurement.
{"series": "The size of Fe on a site of Ga in crystals with a gap, at the charge +1", "what_changes": "the host", "about": "These values are gathered from the members' own records, and the series may have further members that aren't given here. A pair of members is compared in the methods that have both. The methods disagree on it if two put it in opposite orders, each by more than any stated margin, and it's otherwise too close to tell if one is within that margin. Signs are counted likewise. A percentage is null where the mean size is within the margin. Agreement between methods doesn't show that they're right.", "quantities": [{"quantity": "the relaxation volume with the Fermi level tied to the conduction band's edge, in Å³", "methods_and_checks": ["Plane-wave PAW DFT, from supercells' stresses, with each method on its own lattice. Against measurements, and as a share of their mean size, HSE06 missed the volumes of 12 dopants in Si, Ge, GaAs and diamond by 20% on average, the pressure shifts of 16 levels in Si, Ge, GaAs and InP by 19%, and the traceless dipoles of 6 defects in Si and diamond by 26%, with every clear sign right. Most of those levels' shifts are largely the band's own. No other host was checked, and so no oxide or nitride."], "members": [{"member": "crystalline InGaZnO4 with Ga and Zn ordered", "HSE06": 4.3, "DD-r²SCAN": 4.6, "r²SCAN": 4.1}, {"member": "β-Ga2O3", "HSE06": 6.4, "DD-r²SCAN": 6.4, "r²SCAN": 6.2}], "agreement": {"margin": 0.7, "all methods": {"on_each_member's_sign": {"agree": 2, "disagree": 0}, "on_each_pair's_order": {"agree": 1, "disagree": 0}}, "DD-r²SCAN against HSE06": {"on_each_member's_sign": {"agree": 2, "disagree": 0}, "on_each_pair's_order": {"agree": 1, "disagree": 0}, "mean_difference": 0.15, "mean_absolute_difference_as_percent_of_the_mean_size": 2.8, "mean_absolute_difference_in_changes_between_members_as_percent_of_their_mean_size": 14.3}, "r²SCAN against HSE06": {"on_each_member's_sign": {"agree": 2, "disagree": 0}, "on_each_pair's_order": {"agree": 1, "disagree": 0}, "mean_difference": -0.2, "mean_absolute_difference_as_percent_of_the_mean_size": 3.7, "mean_absolute_difference_in_changes_between_members_as_percent_of_their_mean_size": 0.0}}}]}